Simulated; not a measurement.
{"formula": "Zr5AuBi3", "space_group": "P6_3/mcm", "property": "orbital make-up of the electronic states", "method": {"name": "r²SCAN, with Löwdin's projections of the states", "program": "our DFT code", "known_error": "In our tests on 61 crystals, our DFT code and VASP agreed within 0.05 eV on a centre and 1 point on a share nine times in ten, but another choice of orbitals often changes a share by 10 to 60% of itself, and typically moves a centre by 0.1 eV, or by 0.3 for an early metal's d and 0.7 for a metal's p."}, "notes": ["Our DFT code projects the states on free atoms' orbitals, made orthogonal by Löwdin's method, and our own script averages over energy, so counts and shares are approximate.", "A shell's centre is the mean energy of the middle 80% of its filled states, over all its element's atoms, and its marks are the means around their 10% and 90% points. Its count includes its share of the bonds, so a formally empty shell has one too.", "Energies are from the Fermi level, and states are counted down to −12 eV, or −17 for Zr 4d, Bi 6s and Bi 6p. A shell may have gaps between its marks, so its centre is a mean and needn't be a level. Weight in a distant band can pull a mark far out, and the centre too.", "Densities of states are of both spins, and are converged to about 5%, except beside narrow peaks and in dips. Those at the Fermi level are averaged over about 0.1 eV, so beside a steep edge they take in its tail.", "The rest of the states lies in shells that aren't named, such as most elements' outer s, or in no orbital, as between the atoms. Most metals' empty p shells aren't projected on, so their neighbours' counts and shares take in part of that weight.", "These states are calculated without spin–orbit coupling, which would split Au 5d and Bi 6p."], "structure": {"cell": {"a": 8.881, "c": 5.965}, "sites": [["Zr", "4d", "1/3", "2/3", 0], ["Zr", "6g", 0.2722, 0, 0.25], ["Au", "2b", 0, 0, 0], ["Bi", "6g", 0.6164, 0, 0.25]], "relaxed_in": "r²SCAN", "starting_structure": "a guess, made by putting other elements into another crystal's structure, and relaxing or resizing it with learned potentials"}, "values": {"filled_shells": {"Zr 4d": {"electrons_per_atom": 3.2, "centre_eV": -1.98, "lower_mark_eV": -5.8, "upper_mark_eV": -0.4}, "Au 5d": {"electrons_per_atom": 9.5, "centre_eV": -5.31, "lower_mark_eV": -6.0, "upper_mark_eV": -3.6}, "Bi 6s": {"electrons_per_atom": 1.6, "centre_eV": -11.83, "lower_mark_eV": -12.5, "upper_mark_eV": -9.8}, "Bi 6p": {"electrons_per_atom": 3.6, "centre_eV": -3.57, "lower_mark_eV": -5.5, "upper_mark_eV": -1.9}}, "states_at_the_fermi_level_per_eV_per_atom": 0.4, "mean_states_per_eV_per_atom_in_ranges_from_the_fermi_level": {"−1.5 to 0 eV": 0.73, "−0.3 to 0 eV": 0.56, "0 to 0.3 eV": 0.4, "0 to 1.5 eV": 0.68}, "shares_at_the_fermi_level_percent": {"Zr 4d": 80, "Bi 6p": 6, "Au 5d": 3, "Bi 6s": 1, "the rest": 11}, "states_at_the_fermi_level_per_eV_per_atom_of_its_element": {"Zr 4d": 0.57, "Au 5d": 0.098, "Bi 6s": 0.011, "Bi 6p": 0.071}}, "ground_state": {"method": "r²SCAN", "program": "our DFT code", "energy_above_hull_meV_per_atom": 0, "magnetic_order": "none"}, "notes_on_the_results": {"notes": ["Within 1.5 eV of the Fermi level the density of states, per eV and atom and averaged over about 0.1 eV, is highest (1.27) at the upper end of that range. Within 1.5 eV of the Fermi level it is lowest (0.32) at the lower end of that range."]}, "run_times": {"this_property": ["Our DFT code, r²SCAN single point with density of states (18 atoms, 150 k-points, 891-point k-mesh for the density of states): 46 s on 16 vCPUs (AMD EPYC)."]}}